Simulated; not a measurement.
{"reaction": "Ru(acac)2(CO) + C6H5OH → RuH(OC6H5)(acac)2(CO)", "site": "C6H5OH stands for a phenolic hydroxyl. The surface is an oxidised carbon mask, or a resist.", "fragment": "Ru(acac)2(CO) is a fragment of the precursor Ru(acac)2(CO)2, and the cost of making it is left out.", "what": "Oxidative addition. It breaks H–O, and makes Ru–H and Ru–O.", "abbreviations": {"acac": "acetylacetonate, C5H7O2"}, "about": "In area-selective deposition, unwanted growth often starts at a few sites or flaws of the surface that should stay bare. This is one first reaction at such a site, of a precursor, a fragment of one, an inhibitor, a co-reactant or a by-product. The second reactant is a small molecule that stands for one site of a surface, and its other groups only cap the bonds that would go on into the solid. It's free in the gas, so it lacks the solid's stiffness, crowding and neighbouring sites, and a cap that bends round and binds can set a value or a trend. Each molecule is taken as a monomer, though some dimerise, as many of Al's do. The entropies and rates are those of two free molecules, so they don't give a chance of sticking to a surface. The reaction was listed by rule, so the same pair may react faster in another way, and its molecules may never have been made. A complex may be held by a cap, and needn't be the lowest. Formulas show which atoms were joined at the start, and no multiple bonds.", "method": {"program": "PySCF 2.15.1, in Gaussian basis sets with density fitting. Elements beyond Kr have scalar-relativistic core potentials, and lighter ones no relativity.", "search": "The learned potential OrbMol-v2 searched each molecule's shapes, conformers and spins. It sought the path from random guesses with the bonds half made, and by drawing the free molecules together, and followed each saddle down on both sides. Isomers of one complex are taken to interconvert freely.", "structures": "The lowest few forms of each molecule and the lowest path's saddles were relaxed in ωB97X-D3(BJ), in def2-TZVP with def2-SVP on C and H. So were that path's intermediates, and the reactants' complex and the deepest one where the potential binds them by over 34 kJ/mol, in one whole spin. That functional also gave the harmonic vibrations (by finite differences), the dipoles, the Mayer bond orders and the Hirshfeld charges, whose free atoms are spherical, spin-restricted Hartree–Fock ones.", "energies": "Single points on those structures in def2-TZVPD, with no counterpoise correction. ωB97M-V is the main method, and each molecule has the spin that is lowest in it. Open shells are unrestricted, and so is a singlet saddle, pair's complex or molecule with a partly filled d shell, where ωB97X-D3(BJ) finds that lower. Those states were tested for stability only in that functional, from which the others start. The d⁰ molecules of Cr, Ru and Os were tested too, unless a doubt says otherwise, but are taken as open shells only where all four functionals prefer that by 8 kJ/mol or more, since exact exchange favours it. Other singlet molecules are restricted and untested. r²SCAN has no exact exchange, and usually puts barriers too low. Spin–orbit coupling is left out, but for the levels of free O, OH and halogen atoms, which are from separate first-order PBE0 runs in our DFT code.", "thermal_terms": "Ideal gases at 1 bar, of rigid rotors with unscaled harmonic vibrations, each in one conformer. The entropy of modes under about 100 cm⁻¹ is damped by Grimme's formula. All the methods share these terms.", "rates": "Transition-state theory from the free reactants over each saddle, with Eckart's tunnelling. That is in series with their meeting, as hard spheres 5 Å across, and with the products' parting, by detailed balance with such a meeting (or for a single product, with its falling apart at kT/h). They're forward rates, in the limit of high pressure, with any complex in a steady state. An error of 10 kJ/mol changes one eightfold at 300 °C. The shared entropies' error can be tenfold too, and isn't in the spread."}, "known_errors": ["Against measurements on small molecules, ωB97M-V missed three of our five marks. Its reaction enthalpies are off by 7 kJ/mol on average (8%) in 27 cases with no transition metal, which passed, and by 20 (24%) in 14 with one, which missed. Its 16 rates of abstraction are off threefold on average, which passed. Its 12 other rates are off twentyfold, and their changes between like cases by 106%, which missed. The worst are its only two of transition metals: Ti(NMe2)4 with NH3 is ten million times too slow, for no known reason, and Fe(CO)4 with H2, which changes spin, 20,000 times too fast. Its 20 activation energies are off by 7 kJ/mol (42%), which missed. In that order CCSD(T), which lacks that Ti case, is off by 6%, 16%, elevenfold, eightfold and 21%. Four more cases have no calculated rate. Nearly all the rates are of silanes and germanes, and none is of Mo, W, Ru, Rh or Ir, nor of an exchange between centres, a silylation, an addition to an oxo or a transfer of O.", "In 47 random cases with a rate, most of them small, a separate search from other random starts gave one over ten times higher in 1 (2%), by 300,000 times, and over ten times lower in 2.", "DFT refines only the potential's lowest saddle for a stage, unless that fails. ", "No site's model was checked against a measurement on a surface. So a small difference between two sites may be chance."], "molecules": {"Ru(acac)2(CO)": {"spin": "singlet", "charges_e": ["Ru +0.49"], "dipole_D": 1.75, "symmetry_number": 2}, "C6H5OH": {"spin": "singlet", "reacting_bonds": ["H–O 0.96 Å, order 0.96"], "dipole_D": 1.35, "symmetry_number": 1}, "RuH(OC6H5)(acac)2(CO)": {"search": "This form is from a further search, which tried other starts in this spin. It's 98 kJ/mol under the first search's in ωB97M-V, from which the path was sought.", "spin": "singlet", "other_spins_over_it_kJ_mol": {"triplet": {"ωB97M-V": 97.8, "PW6B95-D3(BJ)": 105.7, "PBE0-D3(BJ)": 113.4, "r²SCAN-D4": 115.7}}, "reacting_bonds": ["Ru–H 1.63 Å, order 0.56", "Ru–O 1.95 Å, order 0.73"], "charges_e": ["Ru +0.57"], "dipole_D": 1.56, "symmetry_number": 1}}, "the_parted_bond_in_the_product": "H–O 3.47 Å, order 0.03", "reaction_enthalpy_at_298_K_kJ_mol": {"ωB97M-V": 86.4, "PW6B95-D3(BJ)": 86.9, "PBE0-D3(BJ)": 78.2, "r²SCAN-D4": 36.9, "range": "50.0 kJ/mol, 69% of their mean size", "signs": "agree"}, "of_which_zero_point_kJ_mol": -2.4, "reaction_entropy_at_298_K_J_mol_K": -199.5, "ωB97M-V_reaction_free_energy_at_1_bar_kJ_mol": {"100 °C": 161.5, "200 °C": 182.4, "300 °C": 203.1, "400 °C": 223.8}, "paths": [{"whole_spin": "singlet", "tries": 400, "path": "The lowest that one search found. A lower one may exist.", "another_search": "Those tries were in two searches, of which the other gave a path that DFT didn't confirm whole.", "stages": [{"saddle_between": "the reactants' complex and the product, by descents on the potential, whose saddle is like this one", "imaginary_mode_cm-1": "245i", "enthalpy_over_the_free_reactants_at_298_K_kJ_mol": {"ωB97M-V": 116.8, "PW6B95-D3(BJ)": 120.6, "PBE0-D3(BJ)": 114.2, "r²SCAN-D4": 79.4, "range": "41.2 kJ/mol, 38% of their mean size", "signs": "agree"}, "of_which_zero_point_kJ_mol": -5.4, "entropy_at_298_K_J_mol_K": -199.2, "parting": ["H–O 2.63 Å, order 0.00"], "forming": ["Ru–H 1.62 Å, order 0.57", "Ru–O 2.03 Å, order 0.74"], "other_bonds_between_the_two": ["C–H 1.38 Å, order 0.36"], "charge_on_the_first_reactants_atoms_e": 0.36, "structure_Å": "Ru 0.00 0.00 0.00; C 2.63 -3.20 -1.26; H 2.07 -3.43 -2.18; H 2.98 -4.13 -0.80; H 3.49 -2.58 -1.55; C 1.73 -2.40 -0.35; O 1.37 -1.28 -0.83; C 1.37 -2.92 0.90; H 1.71 -3.93 1.16; C 0.61 -2.23 1.85; C 0.24 -2.86 3.15; H 0.33 -2.13 3.97; H 0.83 -3.76 3.37; H -0.83 -3.15 3.07; O 0.17 -1.04 1.69; C 2.82 2.58 2.04; H 3.50 1.78 2.38; H 2.69 3.32 2.84; H 3.29 3.05 1.16; C 1.51 1.95 1.62; O 1.60 1.13 0.66; C 0.32 2.32 2.29; H 0.43 3.04 3.11; C -0.97 1.85 2.04; C -2.12 2.33 2.89; H -1.81 3.09 3.62; H -2.54 1.46 3.42; H -2.91 2.73 2.24; O -1.33 1.03 1.13; C 0.13 0.58 -1.75; O 0.29 0.80 -2.86; O -1.48 -1.23 -0.64; H -0.62 1.26 -0.82; C -2.06 -2.09 0.20; C -2.91 -1.68 1.25; H -3.08 -0.61 1.38; C -3.52 -2.61 2.08; H -4.18 -2.26 2.89; C -3.30 -3.98 1.91; H -3.79 -4.71 2.56; C -2.47 -4.40 0.87; H -2.29 -5.47 0.71; C -1.85 -3.47 0.03; H -1.19 -3.80 -0.78"}], "lowest_complexes_found": [{"what": "the reactants' complex", "enthalpy_over_the_free_reactants_at_298_K_kJ_mol": {"ωB97M-V": -87.5, "PW6B95-D3(BJ)": -71.9, "PBE0-D3(BJ)": -67.5, "r²SCAN-D4": -78.8, "range": "20.0 kJ/mol, 26% of their mean size", "signs": "agree"}, "entropy_at_298_K_J_mol_K": -181.7, "parting": ["H–O 0.97 Å, order 0.92"], "forming": ["Ru–H 2.56 Å, order 0.02", "Ru–O 2.27 Å, order 0.22"], "charge_on_the_first_reactants_atoms_e": -0.16}]}], "rates": {"°C": [100, 200, 300, 400], "log10_rate_constant_cm3_per_molecule_and_s": {"ωB97M-V": [-33.2, -29.7, -27.3, -25.6], "PW6B95-D3(BJ)": [-33.8, -30.1, -27.6, -25.9], "PBE0-D3(BJ)": [-32.9, -29.4, -27.1, -25.4], "r²SCAN-D4": [-28.0, -25.5, -23.9, -22.7], "range": [5.8, 4.6, 3.7, 3.2]}, "ωB97M-V_log10_chance_per_collision": [-23.6, -20.1, -17.8, -16.2], "ωB97M-V_limited_at_300_°C_by": "a saddle", "ωB97M-V_tunnelling_factor_at_the_highest_saddle": [1.0, 1.0, 1.0, 1.0]}, "doubts": ["Some of these results are doubtful; see the notes after them."], "notes_on_the_results": {"doubts": ["In the product the new H bridges the metal and a ligand's carbon (C–H 1.42 Å, order 0.37), so it's no plain hydride.", "In ωB97X-D3(BJ) RuH(OC6H5)(acac)2(CO) has a singlet form at least 159 kJ/mol lower, in which a new H–O bond has formed and a ligand has left the Ru, so it may not last.", "The product's new ligands are 151° apart, so any barrier includes their moving apart. No lower minimum was found with them side by side."]}, "run_times": ["search over shapes, conformers and spins, with the learned potential OrbMol-v2, 2 runs (31 to 44 atoms): 160 to 357 s each on 16 vCPUs (AMD EPYC, Intel Xeon).", "ωB97X-D3(BJ) relaxations and vibrations, and single points in four functionals, in PySCF (31 atoms): 7,491 s on 16 vCPUs (Intel Xeon).", "search over shapes, conformers and spins, with the learned potential OrbMol-v2 (13 atoms): 37 s on 4 vCPUs (AMD EPYC).", "ωB97X-D3(BJ) relaxations and vibrations, and single points in four functionals, in PySCF (13 atoms): 454 s on 4 vCPUs (Intel Xeon).", "ωB97X-D3(BJ) relaxations and vibrations, and single points in four functionals, in PySCF, 2 runs (44 atoms): 28,119 to 30,632 s each on 32 vCPUs (Intel Xeon).", "search for a reaction's path, with the learned potential OrbMol-v2, 4 runs (44 atoms): 3,051 to 4,715 s each on 16 vCPUs (AMD EPYC).", "ωB97X-D3(BJ) saddle search and vibrations, and single points in four functionals, in PySCF, 2 runs (44 atoms): 18,396 to 32,336 s each on 32 vCPUs (AMD EPYC).", "ωB97X-D3(BJ) relaxation of a complex, its vibrations, and single points in four functionals, in PySCF, 2 runs (44 atoms): 22,669 to 31,003 s each on 32 vCPUs (AMD EPYC, Intel Xeon).", "search for a reaction's path, with the learned potential OrbMol-v2, 2 runs (44 atoms): 2,730 to 4,157 s each on 32 vCPUs (AMD EPYC, Intel Xeon)."]}